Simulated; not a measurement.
{"film": "amorphous In–Ta oxide (In:Ta = 5:1)", "defect": "an oxygen vacancy", "series": "Oxygen vacancies in amorphous In–Ta oxide (In:Ta = 5:1), from site to site", "method": "Plane-wave PAW DFT in our DFT code, at the one k-point (¼, ¼, ¼) and at the film's own fixed lattice. r²SCAN found the structures, with the middle of a smooth cutoff at 330 eV in the searches and then at 540 eV. HSE06, DD-PBE0 and HISS are single points at those structures, at 510 eV. DD-PBE0 has 1/ε∞ = 0.243 of exact exchange, by the film's calculated ε∞, and HISS is a double range-separated hybrid. An even number of electrons was relaxed without spin, and then tested for a lower magnetic state in r²SCAN, but in the hybrids' single points only at saddles with a narrow gap, and where Ta has about a fifth or more of r²SCAN's highest filled level. \"HSE06, relaxed\" is no single point, but has each structure converged again in HSE06. At each charge DFT relaxed starting structures about the site, and for a full shell that stayed there a learned potential proposed more. The lowest form at the site was taken, which needn't be the lowest in the cell. Where hops were searched, it then settled, step by step, into any lower minimum that it reaches with its electrons kept, either over less than 0.2 eV or, if that minimum is no hop away, by a way no higher than its lowest hop. Values are for the settled form unless they say otherwise. No search was made for single electrons on one or two Ta ions, which r²SCAN may not hold. A vacancy lies at that O site of the perfect film which is left over when all O are matched to those by the least movement, so it can move while trapped electrons stay on some of the same metals. An ionised one often settles at another site, and its main level then includes that move. Annealing, which wasn't done, would let an ionised one find lower sites and the glass close up further about it, and so raise its levels. Where no other start held two electrons, some moved metals or an O by 1 to 3 Å to make room for them, and how fast such a form arises is unknown. A hop moves an O or H by over 1.5 Å to another site, or changes what an H is bonded to. It keeps any trapped electrons at every minimum and saddle on its way, and in r²SCAN has a barrier back of at least 0.15 eV. Its barrier is r²SCAN's highest saddle over the start, with no zero-point energy or correction for images. Where it has several, those within 0.1 eV of that one were tested too, and some lower ones, as where its prefactor is large. Its rate adds the waiting time over any of them that lengthens the wait by a quarter or more in some method. An untested one may still be the slowest. A rate is along that one way, and counts no time in any minimum but the start. A hop's end may fall further. A single hop may be undone, so these aren't the activation energies of diffusion. Climbing-image nudged elastic bands (NEBs) ran towards the likeliest neighbouring minima. A saddle was sought at each hump, and any that converged was relaxed down both sides, until saddles, or NEBs with no hump, joined the two ends, or a few rounds had run. The lowest hops found are given, with each sort of end in turn. Rates are from harmonic transition-state theory with quantum modes and no thermal expansion, times Skodje and Truhlar's tunnelling factor for a parabolic barrier. A prefactor is one saddle's rate divided by exp(−barrier/kT), so it includes the zero-point energy, which the barrier leaves out. Every method's rate has r²SCAN's prefactor, in which any other mode within 15 cm⁻¹ of zero counts as 15. The modes are the whole cell's, at the lower cutoff. Structures and charges are r²SCAN's. A metal counts as bonded to O and to H within 2.65 and 2.45 Å for In and 2.6 and 2.3 Å for Ta. A bond to O is broken or made if it passes that by 0.15 Å on both sides. Coordinates are in Å from the O, the vacant site, the H or the middle of two H.", "film's_making": "The film is modelled by 6 cubic and periodic cells of 160 atoms, with no surface and no hydrogen of their own. They're fully oxidised (In at +3, Ta at +5), so no cation dopes them, and they have no carriers. A learned potential cooled each from a melt, at 30 K/ps from 1,900 to 700 K, at no pressure. Its cations began mixed at random, and cells so small can't show whether they would separate. r²SCAN relaxed the cells to zero pressure, though a cube keeps a shear stress, mostly of 1 to 2 GPa, and aged them: it put a vacancy (neutral, and +2) or a proton at each O, or a hydride beside each metal atom, relaxed, undid that and relaxed again, and kept forms that were over 0.04 eV lower with no O–O or metal–metal bond. A wider search can still find lower ones. A sputtered or ALD film isn't made so, and its structure may differ.", "known_errors": "A random sample of defects was repeated, across some tens of amorphous oxides of In or Sn with various other cations. At the same structures, 55 r²SCAN barriers differed in VASP by 0.04 eV (root mean square; 5% of their mean). Against the RPA at the same structures, 227 barriers differed by 14% of their mean in r²SCAN, 8% in HSE06, 7% in DD-PBE0 and 18% in HISS (root mean squares). On average r²SCAN's were 7% lower, and HISS's 7% higher. The following tests are of the same methods in amorphous In–Ga–Zn oxides, and not in this film. At 34 sites r²SCAN's search was repeated with twice the effort and another seed. Of their 50 lowest barriers, 37 stayed within 0.05 eV. The rest moved by a median of 24%, and three several-fold, mostly as the defect began in another form. At the full cutoff and with opposite finite differences, 12 hops' r²SCAN prefactors moved by 0.08 of a decade (root mean square; 20%), but the harmonic approximation itself wasn't tested. Converged again in cells eight times as large, in r²SCAN at the lower cutoff, 61 barriers moved by 0.10 eV (root mean square; 12% of their mean), and most where the defect rearranges the film widely. Nine more had saddles whose filled level lay over r²SCAN's conduction edge or within 0.3 eV of it, and at least four of those ionised. Even with their electrons kept at the defect, the nine fell by 25% on average (17% in HSE06 at those structures), and two by over 75%. ", "lab_check": "Nothing that this method gives for defects in this film has been checked against measurements. Against six measured amorphous oxides with Sn or Mg, HSE06's gaps were on average 31% too narrow, and HISS's and DD-PBE0's 12 and 15% off (root mean squares). What follows is of the same method in oxides of In, Ga and Zn alone. We found no measured barrier or rate that is known to be this defect's, so these values are unchecked. Models of films' anneals and transistors' drift that were built on like calculations have missed their tests against measurements.", "cell": {"atoms": "In50 Ta10 O100", "side_Å": 12.79, "film's_density_g/cm³": 7.25}, "site": "cell 1, site 140 (In2Ta), an O that was chosen at random, apart from its cell's others", "charges": [{"charge": "+2", "start": {"vacant_O_site_in_the_perfect_film,_which_isn't_the_chosen_one": {"its_metals_(and_how_many_O_each_has)": "In at 2.07 Å (5 O), In at 2.14 Å (5 O), In at 2.22 Å (6 O)", "Bader_charge_e": -1.27, "electron's_potential_energy_over_the_mean_at_O_eV": 0.81}}, "search": "24 relaxations at neighbouring places, 39 NEBs and 39 saddles", "hops": [{"hop": "the vacancy moves", "saddles_on_the_way": 2, "film's_change": {"furthest_move": "O by 2.03 Å", "move_over_0.5_Å": "15 O and 3 In", "bonds_broken": "9 In–O and 1 Ta–O", "bonds_made": "14 In–O"}, "saddle": {"its_unstable_mode_moves_most": "O", "moving_O's_metals": "In at 2.00 Å (5 O), In at 2.05 Å (5 O)", "atoms_within_3.5_Å_of_the_moving_O_xyz": "O 0.00 0.00 0.00; In 1.59 -0.94 -0.78; In -1.83 -0.46 0.79; O -1.55 1.75 0.99; In -0.39 2.70 -0.53; O -0.49 1.44 -2.33; In -1.56 -0.43 -2.26; O 1.76 2.30 -0.15; O -1.48 -2.31 -1.10; O 2.65 -0.89 1.05; In 2.20 1.14 1.75; O 0.47 -1.24 -2.77; O -1.22 -1.62 2.42; O -3.05 0.17 -0.84", "imaginary_wavenumber_cm⁻¹": 121}, "end": {"metals_about_the_emptied_site": "In3"}, "end_over_the_start_eV": {"r²SCAN": -0.25, "HSE06": -0.27, "DD-PBE0": -0.27, "HISS": -0.26, "HSE06, relaxed": -0.26}, "barrier_eV": {"r²SCAN": 0.23, "HSE06": 0.16, "DD-PBE0": 0.17, "HISS": 0.12, "HSE06, relaxed": 0.19}, "barrier's_range_across_methods": {"eV": 0.12, "percent_of_their_mean": 69}, "zero-point_change_eV": -0.01, "other_saddles_that_slow_it": [{"over_r²SCAN's_highest_eV": {"r²SCAN": -0.08, "HSE06": -0.17, "DD-PBE0": -0.17, "HISS": -0.33}, "imaginary_wavenumber_cm⁻¹": 52, "zero-point_change_eV": 0.03, "prefactor_THz": {"100 °C": 2.3, "250 °C": 2.9, "400 °C": 3.2}}], "rates": {"100 °C": {"prefactor_THz": 18.0, "log10_of_the_rate_per_second": {"r²SCAN": 9.9, "HSE06": 11.1, "DD-PBE0": 11.0, "HISS": 11.7, "HSE06, relaxed": 10.7}, "range_in_decades": 1.8}, "250 °C": {"prefactor_THz": 20.0, "log10_of_the_rate_per_second": {"r²SCAN": 10.7, "HSE06": 11.7, "DD-PBE0": 11.6, "HISS": 12.2, "HSE06, relaxed": 11.4}, "range_in_decades": 1.5}, "400 °C": {"prefactor_THz": 21.0, "log10_of_the_rate_per_second": {"r²SCAN": 11.2, "HSE06": 12.0, "DD-PBE0": 11.9, "HSE06, relaxed": 11.8}, "range_in_decades": 0.9}}, "notes": ["No rate is given where the highest saddle counted, with its zero-point energy, is under 2kT, or where it would pass kT/h, as the theory then fails.", "Its rates count the other saddle given too, while the barrier and the prefactor beside them are those of r²SCAN's highest alone. A height over it is from single points at both saddles, as the search left them, with spin tested only at a narrow gap. Relaxed HSE06 takes HSE06's."]}, {"hop": "the vacancy moves", "saddles_on_the_way": 2, "film's_change": {"furthest_move": "O by 3.13 Å", "move_over_0.5_Å": "15 O and 2 In", "bonds_broken": "12 In–O and 3 Ta–O", "bonds_made": "11 In–O"}, "saddle": {"its_unstable_mode_moves_most": "O", "moving_O's_metals": "In at 2.12 Å (5 O), In at 2.13 Å (6 O), In at 2.27 Å (6 O), In at 2.62 Å (6 O)", "atoms_within_3.5_Å_of_the_moving_O_xyz": "O 0.00 0.00 0.00; In 0.84 1.41 -1.33; In -1.64 1.10 0.79; In -0.39 -2.01 0.98; O -0.74 -0.45 2.42; In 1.45 0.05 2.18; O 2.33 -0.37 -1.45; O 1.82 -1.75 1.16; O -0.81 2.58 -0.68; O -2.97 0.14 -0.61; Ta -2.24 -0.77 -2.12; In 2.02 -2.36 -0.94; O -1.44 0.89 -2.78; O 0.22 -3.37 -0.49; O -0.57 -1.60 -2.97"}, "end": {"metals_about_the_emptied_site": "In2Ta"}, "end_over_the_start_eV": {"r²SCAN": 1.44, "HSE06": 1.16, "DD-PBE0": 1.18, "HISS": 1.03, "HSE06, relaxed": 1.17}, "barrier_eV": {"r²SCAN": 2.15, "HSE06": 2.13, "DD-PBE0": 2.13, "HISS": 2.25}, "barrier's_range_across_methods": {"eV": 0.13, "percent_of_their_mean": 6}, "notes": ["At the saddle, relaxing in HSE06 led to another structure, with a move of 0.6 Å, so that has no value.", "It has no rates, as the start or the saddle has another imaginary mode, or the saddle none."]}, {"hop": "the vacancy moves", "saddles_on_the_way": 1, "film's_change": {"furthest_move": "O by 2.85 Å", "move_over_0.5_Å": "5 O and 3 In", "bonds_broken": "9 In–O", "bonds_made": "9 In–O"}, "saddle": {"its_unstable_mode_moves_most": "O", "moving_O's_metals": "In at 2.01 Å (6 O), In at 2.14 Å (5 O), In at 2.56 Å (6 O)", "atoms_within_3.5_Å_of_the_moving_O_xyz": "O 0.00 0.00 0.00; In 1.56 0.16 1.26; In 0.75 -1.46 -1.38; In -2.37 -0.96 -0.08; O -2.34 1.15 -0.14; O -1.28 -1.92 -1.52; O 2.12 -1.90 0.19; O 0.10 0.99 2.80; In -1.01 -0.85 2.74; In -1.31 2.24 -1.59; O 1.88 2.51 1.18; O -1.93 -2.27 1.57; O -0.65 3.34 0.26; O 1.18 -1.52 2.83; O 1.83 -0.51 -2.90", "imaginary_wavenumber_cm⁻¹": 99}, "end": {"metals_about_the_emptied_site": "In4"}, "end_over_the_start_eV": {"r²SCAN": 1.94, "HSE06": 1.77, "DD-PBE0": 1.79, "HISS": 1.71, "HSE06, relaxed": 1.77}, "barrier_eV": {"r²SCAN": 2.18, "HSE06": 2.07, "DD-PBE0": 2.08, "HISS": 2.06, "HSE06, relaxed": 2.05}, "barrier's_range_across_methods": {"eV": 0.13, "percent_of_their_mean": 6}, "zero-point_change_eV": 0.02, "rates": {"100 °C": {"prefactor_THz": 16.0, "log10_of_the_rate_per_second": {"r²SCAN": -16.3, "HSE06": -14.7, "DD-PBE0": -14.9, "HISS": -14.7, "HSE06, relaxed": -14.5}, "range_in_decades": 1.8}, "250 °C": {"prefactor_THz": 20.0, "log10_of_the_rate_per_second": {"r²SCAN": -7.7, "HSE06": -6.6, "DD-PBE0": -6.7, "HISS": -6.6, "HSE06, relaxed": -6.5}, "range_in_decades": 1.3}, "400 °C": {"prefactor_THz": 22.0, "log10_of_the_rate_per_second": {"r²SCAN": -3.0, "HSE06": -2.1, "DD-PBE0": -2.2, "HISS": -2.1, "HSE06, relaxed": -2.0}, "range_in_decades": 1.0}}}]}, {"charge": "0", "start": {"vacant_O_site_in_the_perfect_film": {"its_metals_(and_how_many_O_each_has)": "Ta at 1.96 Å (6 O), In at 2.12 Å (6 O), In at 2.17 Å (6 O)", "Bader_charge_e": -1.27, "electron's_potential_energy_over_the_mean_at_O_eV": -0.12}, "trapped_electrons": {"of_the_highest_filled_level": "In with 3 O has 25% (and gains 0.93 e), In with 5 O has 8% (and gains 0.29 e)", "closest_of_those_metals": "In–In at 2.75 Å, against 3.03 in the perfect film"}}, "search": "14 relaxations at neighbouring places, 14 NEBs and 17 saddles", "ionising": "It can give electrons to the conduction band. In r²SCAN the lowest such way found has its top 0.60 eV over the start. That is only an upper bound, and has no rate, since the band lies well over its true edge at this k-point.", "hops": "None with a converged saddle and its electrons trapped all the way was found within about 3.5 eV, which doesn't show that there is none.", "notes": ["The search went on past any minimum in which its electrons stayed on the same two metals, or in the same lone pair of a Sn, Sb or Ge, and counted that as its own site."]}], "note_on_the_runs": "A run of rough relaxations has up to four, with the time of all and the steps of the longest.", "run_times": ["rough r²SCAN relaxations of a search, in our DFT code, 14 runs (159 atoms): 148 to 1,792 s each on 4 vCPUs (AMD EPYC, AMD EPYC 9755, Intel Xeon).", "rough r²SCAN bands, with their saddles and descents, in our DFT code, 53 runs (159 atoms): 173 to 7,404 s each on 4 vCPUs (AMD EPYC, AMD EPYC 9755, Intel Xeon).", "r²SCAN saddle search and single point, in our DFT code, 4 runs (159 atoms): 301 to 877 s each on 8 vCPUs (AMD EPYC, Intel Xeon).", "single points in HSE06, DD-PBE0, HISS, with the search for lower states, in our DFT code, 6 runs (159 atoms): 47 to 82 s each on one H100.", "HSE06 saddle search and single point, in our DFT code, 3 runs (159 atoms): 39 to 68 s each on one H100.", "r²SCAN relaxation and single point, in our DFT code, 3 runs (159 atoms): 293 to 813 s each on 8 vCPUs (AMD EPYC, Intel Xeon).", "HSE06 relaxation and single point, in our DFT code, 3 runs (159 atoms): 23 to 25 s each on one H100.", "the whole cell's rough r²SCAN force constants, by finite differences, in our DFT code, 5 runs (159 atoms): 185 to 240 s each on one H100.", "single points in r²SCAN, HSE06, DD-PBE0, HISS, with the search for lower states, in our DFT code, 2 runs (159 atoms): 59 to 64 s each on one H100."]}